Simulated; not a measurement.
{"property": "how strain changes a point defect's energies", "host": "wurtzite ZnO", "formula": "ZnO", "defect": "Ni on a site of Zn", "symbol": "Ni_Zn", "method": "Plane-wave PAW DFT, in a supercell of 300 sites with one k-point at Γ, Gaussian smearing of 0.01 eV and no symmetry, at 0 K and without vibrations, dispersion or spin–orbit coupling. Each charge starts from its own lowest site, structure and spin, which a search of many sites, rebonded shapes and random moves had found in r²SCAN and HSE06, without strain. HSE06 relaxed the atoms to 0.005 eV/Å without strain, and to 0.01 at each strain of the series. DD-r²SCAN and r²SCAN each moved the atoms again, without strain. Each method has its own lattice and elastic constants, and its cutoff's middle is 510 eV in HSE06, 570 eV in DD-r²SCAN and 570 eV in r²SCAN. DD-r²SCAN is a dielectric-dependent global hybrid on r²SCAN, whose 23.1% of exact exchange is the inverse of r²SCAN's optical permittivity. Each relaxed cell was searched for lower electronic states, with an open shell's net spin held. A strained one starts from the unstrained structure and magnetic order, so another form may come lower under strain. Dipoles come from the stress less the perfect supercell's, averaged over the defect's own symmetry. Charged formation energies have Kumagai and Oba's correction, with r²SCAN's static permittivity and its slope in the strain. Their dipoles take the band edge's own slope, in place of the program's estimated offset.", "known_error": "Against measurements, and as a share of their mean size, HSE06 missed the volumes of 12 dopants in Si, Ge, GaAs and diamond by 20% on average, the pressure shifts of 16 levels in Si, Ge, GaAs and InP by 19%, and the traceless dipoles of 6 defects in Si and diamond by 26%, with every clear sign right. Most of those levels' shifts are largely the band's own. No other host was checked, and so no oxide or nitride.", "definitions": "Strain and stress are positive in tension. The conventional cell's a lies along x and its b in the plane of x and y, and tensors are listed as xx, yy, zz, yz, xz and xy. The elastic dipole is minus the formation energy's slope in the strain, with the atoms' chemical potentials fixed. The relaxation volume is that energy's slope in the pressure, where 1 Å³ is 6.24 meV/GPa. It's the crystal's change of volume at a fixed number of sites. An atom's listed neighbours are only its nearest, and may leave out bonds that are over about a tenth longer. A charged defect's values depend on where its electrons go, and have the Fermi level tied to the valence band's top unless they name the conduction band. Where a strain splits either edge, dipoles and slopes take its mean, while the series takes the highest valence state and the lowest conduction one. Under biaxial strain the crystal is a film on the named plane with a free face, and under uniaxial stress a bar along the named direction with free sides, both by linear elasticity. Slopes are for the printed orientation under each equivalent plane or direction. The series takes at each sign the one that lowers the energy most, as if the defect could turn. Each charge is oriented and turned by itself, so the difference of two charges' printed slopes needn't be a level's. The values hold only for the printed form and its copies under the host's symmetry. Any form on an unlike site or along an unlike bond (basal instead of along c, or the reverse) wasn't strained, though it can lie close in energy and have slopes of the other sign.", "notes": ["At a biaxial strain of -2% in HSE06, the charge 0 may have changed its form, as its energy is 19 meV lower than the stresses account for.", "At some strains the program doubted the state or energy of the charge 0 (changed_orbitals)."], "host_crystal": {"space_group": "P6_3mc", "a_b_c_Å": {"HSE06": [3.249, 3.249, 5.221], "DD-r²SCAN": [3.226, 3.226, 5.176], "r²SCAN": [3.236, 3.236, 5.211]}, "volume_per_atom_Å3": {"HSE06": 11.94, "DD-r²SCAN": 11.66, "r²SCAN": 11.81}, "bulk_modulus_GPa": {"HSE06": 145, "DD-r²SCAN": 158, "r²SCAN": 150}, "elastic_constants_in_HSE06_GPa": {"C11": 213, "C12": 121, "C13": 105, "C33": 219, "C44": 43, "C66": 46}, "band_gap_eV": {"HSE06": 2.52, "DD-r²SCAN": 3.41, "r²SCAN": 1.26}, "gap_under_pressure_meV_per_GPa": {"HSE06": 16.1, "DD-r²SCAN": 15.4, "r²SCAN": 10.3}, "dipole_to_add_per_unit_charge_for_the_conduction_band_in_HSE06_eV": [1.6, 1.6, 3.6, 0.0, 0.0, 0.0]}, "states": [{"charge": 1, "net_spin_μB": 3, "structure_in_HSE06": {"point_group_within_0.04_Å": "3m", "in_words": "One Ni has 4 O at 1.86 to 1.87 Å, and lies on a site of Zn, which in the perfect crystal has 4 neighbours at a mean 1.98 Å. The largest moments, in μB, are 2.10 on Ni, 0.19 on O, 0.19 on O and 0.19 on O.", "nearest_atoms_Å": ["Ni 0.00 0.00 0.00", "O 0.00 -1.77 -0.59", "O 1.53 0.89 -0.59", "O -1.53 0.89 -0.59", "O 0.00 0.00 1.87"]}, "Bader_charges_and_volumes_in_HSE06": "Ni +1.56 e and 9.3 Å³; the perfect host's O -1.31 e and 13.4 Å³; the perfect host's Zn +1.31 e and 10.4 Å³", "elastic_dipole_eV": {"HSE06": [0.6, 0.6, -0.5, 0.0, 0.0, 0.0], "DD-r²SCAN": [0.7, 0.7, -0.3, 0.0, 0.0, 0.0], "r²SCAN": [0.7, 0.7, 0.0, 0.0, 0.0, 0.0]}, "relaxation_volume_Å3": {"HSE06": 0.2, "DD-r²SCAN": 0.3, "r²SCAN": 0.5}, "relaxation_volume_with_the_Fermi_level_at_the_conduction_band_Å3": {"HSE06": 2.8, "DD-r²SCAN": 2.8, "r²SCAN": 2.2}, "slopes_of_the_formation_energy": {"meV_per_%_of_biaxial_strain": {"(0 0 1)": {"HSE06": -16, "DD-r²SCAN": -16, "r²SCAN": -15}}, "meV_per_%_of_strain_under_uniaxial_stress": {"[1 0 0], [1 1 0], [0 1 0]": {"HSE06": -4, "DD-r²SCAN": -4, "r²SCAN": -4}}}}, {"charge": 0, "net_spin_μB": 2, "structure_in_HSE06": {"point_group_within_0.04_Å": "m", "in_words": "One Ni has 4 O at 1.97 to 2.00 Å, and lies on a site of Zn, which in the perfect crystal has 4 neighbours at a mean 1.98 Å. The largest moments, in μB, are 1.77 on Ni.", "nearest_atoms_Å": ["Ni 0.00 0.00 0.00", "O -1.60 -1.00 -0.57", "O 1.60 -1.00 -0.57", "O 0.00 -0.05 1.98", "O 0.00 1.91 -0.60"]}, "Bader_charges_and_volumes_in_HSE06": "Ni +1.29 e and 10.8 Å³", "elastic_dipole_eV": {"HSE06": [-0.5, 1.0, -0.9, -0.4, 0.0, 0.0], "DD-r²SCAN": [-0.3, 1.2, -0.8, -0.4, 0.0, 0.0], "r²SCAN": [-0.8, 0.9, -1.1, -0.4, 0.0, 0.0]}, "relaxation_volume_Å3": {"HSE06": -0.2, "DD-r²SCAN": 0.0, "r²SCAN": -0.4}, "slopes_of_the_formation_energy": {"meV_per_%_of_biaxial_strain": {"(0 0 1)": {"HSE06": -14, "DD-r²SCAN": -18, "r²SCAN": -13}}, "meV_per_%_of_strain_under_uniaxial_stress": {"[1 0 0]": {"HSE06": 7, "DD-r²SCAN": 6, "r²SCAN": 9}, "[1 1 0], [0 1 0]": {"HSE06": -9, "DD-r²SCAN": -10, "r²SCAN": -10}}}}], "levels": [{"transition": "(+1/0)", "above_the_valence_band_eV": {"HSE06": 1.03, "DD-r²SCAN": 1.28, "r²SCAN": 0.56}, "growth_of_its_distance_from_the_valence_band_meV_per_GPa": {"HSE06": -2, "DD-r²SCAN": -2, "r²SCAN": -5}, "growth_of_its_distance_from_the_conduction_band_meV_per_GPa": {"HSE06": 19, "DD-r²SCAN": 17, "r²SCAN": 16}}], "agreement_of_the_methods": "Each of the defect's volumes and slopes has 3 methods. Of the 7 that aren't close to zero, they agree on every sign, and their range is a median 23% of the largest size. They agree on the order of the charges' volumes.", "series_in_HSE06": {"hydrostatic_pressure": {"volume_change_%": [-1.5, 0.0, 1.5], "pressure_GPa": [2.25, 0.0, -2.1], "band_gap_eV": [2.559, 2.524, 2.489], "charge_+1": {"change_in_formation_energy_meV": [3, 0, -3], "the_same_at_the_conduction_band_meV": [38, 0, -38], "mean_distance_from_Ni_to_its_4_nearest_O_Å": [1.861, 1.867, 1.874]}, "charge_0": {"change_in_formation_energy_meV": [-3, 0, 2], "mean_distance_from_Ni_to_its_4_nearest_O_Å": [1.97, 1.98, 1.99]}, "(+1/0)_above_the_valence_band_eV": [1.022, 1.027, 1.032]}, "biaxial_strain_on_(0 0 1)": {"strain_%": [-2.0, -1.0, 0.0, 1.0, 2.0], "stress_GPa": [-4.88, -2.39, 0.0, 2.27, 4.43], "volume_change_per_unit_strain": 1.04, "band_gap_eV": [2.508, 2.519, 2.524, 2.523, 2.516], "rise_of_the_valence_top_beyond_its_mean_slope_meV": [2, 1, 0, 1, 3], "charge_+1": {"change_in_formation_energy_meV": [30, 15, 0, -16, -33], "the_same_at_the_conduction_band_meV": [14, 10, 0, -17, -41], "mean_distance_from_Ni_to_its_4_nearest_O_Å": [1.858, 1.862, 1.867, 1.872, 1.878]}, "charge_0": {"change_in_formation_energy_meV": [-19, 12, 0, -15, -32], "mean_distance_from_Ni_to_its_4_nearest_O_Å": [1.965, 1.973, 1.98, 1.988, 1.996]}, "(+1/0)_above_the_valence_band_eV": [0.979, 1.024, 1.027, 1.028, 1.028]}, "uniaxial_stress_along_[1 0 0]_unless_another_is_named": {"strain_%": [-1.0, 0.0, 1.0], "stress_GPa": [-1.33, 0.0, 1.3], "volume_change_per_unit_strain": 0.29, "band_gap_eV": [2.506, 2.524, 2.507], "rise_of_the_valence_top_beyond_its_mean_slope_meV": [17, 0, 16], "charge_+1": {"change_in_formation_energy_meV": [22, 0, 12], "the_same_at_the_conduction_band_meV": [3, 0, -5], "mean_distance_from_Ni_to_its_4_nearest_O_Å": [1.866, 1.867, 1.869]}, "charge_0": {"direction": ["[1 0 0]", null, "[1 1 0]"], "change_in_formation_energy_meV": [-7, 0, -17], "mean_distance_from_Ni_to_its_4_nearest_O_Å": [1.978, 1.98, 1.981]}, "(+1/0)_above_the_valence_band_eV": [0.998, 1.027, 0.998]}}, "run_times": ["HSE06 relaxation and search for lower states of the perfect supercell, in the DFT code (300 atoms): 42 s on one H200.", "HSE06 relaxation and search for lower states, in the DFT code, 3 runs (300 atoms): 54 to 112 s each on one H100.", "HSE06 relaxations and searches for lower states under strain of the perfect supercell, in the DFT code, 4 runs (300 atoms): 83 to 149 s each on one H200.", "HSE06 relaxations and searches for lower states under strain, in the DFT code, 2 runs (300 atoms): 351 to 806 s each on one H100.", "DD-r²SCAN relaxation and search for lower states of the perfect supercell, in the DFT code (300 atoms): 66 s on one H200.", "DD-r²SCAN relaxation and search for lower states, in the DFT code, 2 runs (300 atoms): 87 to 163 s each on one H100.", "r²SCAN relaxation and search for lower states of the perfect supercell, in the DFT code (300 atoms): 86 s on 32 vCPUs (AMD EPYC).", "r²SCAN relaxation and search for lower states, in the DFT code, 2 runs (300 atoms): 114 to 558 s each on 32 vCPUs (AMD EPYC, Intel Xeon)."]}